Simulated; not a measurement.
{"material": "amorphous As₂₅Se₇₅", "family": "chalcogenide glasses", "design": {"Ge": 0, "As": 25, "Sb": 0, "Si": 0, "Ga": 0, "chalcogens": {"Se": 100}}, "nominal_atomic_percent": {"As": 25, "Se": 75.0}, "method": "One small cell of this glass, which a learned potential quenched from the melt. r²SCAN-D3 in the DFT code relaxed the atoms without spin, in a cell whose volume the potential had set, and HSE06 was run on the result. A gap lies between a cell's highest filled and lowest empty levels at Γ. The gap without tail states leaves about four orbitals per hundred atoms out of each band. The formation energy is from the elements' crystals, with no correction. The quench is many orders of magnitude faster than any real melt's, and the glass has no hydrogen or pores, so a deposited film may be denser or lighter. This composition may crystallise or unmix when it is really melted. In tests r²SCAN-D3 lowered the potential's resting cells by 20 to 75 meV/atom, so the potential's structures are approximate.", "check_against_measurements": "None of these values has been checked against measurements.", "atoms_in_the_cell": {"As": 20, "Se": 60}, "shows_crystalline_order": false, "formation_energy_ev_per_atom": 0.016, "r2scan_gap_ev": 1.087, "r2scan_gap_without_tail_states_ev": 1.588, "hse06_gap_ev": 1.638, "hse06_gap_without_tail_states_ev": 2.142, "relaxation": {"converged": true, "steps": 49, "energy_change_ev": -4.105, "largest_force_left_ev_per_angstrom": 0.047}, "structure_from_the_learned_potential": {"cubic_cell_side_angstrom": 13.508, "positions_angstrom": {"As": [[7.399, 11.512, 7.414], [2.185, 6.49, 0.05], [2.501, 6.315, 3.571], [6.602, 4.905, 4.218], [4.088, 5.736, 7.236], [11.083, 10.727, 2.814], [1.806, 2.546, 7.183], [11.005, 1.716, 3.478], [3.631, 11.997, 5.733], [4.994, 2.737, 8.907], [6.613, 12.935, 10.637], [7.022, 10.289, 13.085], [13.193, 4.822, 5.44], [9.603, 0.409, 6.542], [12.064, 8.454, 10.009], [4.558, 12.417, 2.56], [4.684, 4.09, 1.342], [1.728, 10.238, 9.58], [7.972, 4.293, 12.478], [0.288, 1.347, 1.443]], "Se": [[10.31, 9.041, 11.661], [5.17, 8.881, 0.298], [13.448, 6.355, 12.666], [10.212, 1.926, 1.171], [6.107, 6.959, 3.007], [2.923, 13.499, 3.978], [7.971, 3.764, 2.504], [7.085, 3.719, 8.035], [1.024, 0.069, 11.707], [2.293, 4.216, 0.913], [6.146, 0.744, 2.265], [12.5, 9.976, 1.002], [10.824, 6.364, 7.128], [4.895, 1.781, 0.574], [12.196, 9.387, 4.499], [4.154, 2.136, 6.747], [4.214, 8.736, 11.659], [9.199, 9.242, 2.391], [10.287, 2.499, 9.788], [10.25, 0.192, 10.267], [6.505, 5.902, 7.474], [4.322, 7.771, 4.317], [3.563, 4.642, 9.294], [11.177, 10.896, 12.786], [12.314, 2.663, 8.567], [8.61, 0.202, 11.947], [1.64, 13.121, 0.408], [5.867, 5.394, 12.039], [12.344, 4.874, 3.16], [2.108, 9.768, 11.951], [9.772, 11.537, 6.943], [3.901, 7.964, 8.145], [8.468, 5.5, 1.019], [12.819, 5.172, 9.253], [12.737, 0.056, 3.187], [12.719, 0.189, 8.346], [2.216, 10.055, 5.217], [1.072, 0.215, 6.936], [11.997, 1.119, 13.369], [3.985, 12.589, 9.476], [0.407, 4.567, 11.218], [5.613, 12.173, 12.688], [9.112, 0.369, 4.16], [5.58, 11.346, 4.465], [1.278, 3.118, 4.883], [9.056, 5.9, 11.023], [7.712, 10.995, 1.797], [7.064, 7.136, 10.958], [9.484, 6.497, 5.157], [1.074, 6.82, 5.444], [3.079, 0.811, 10.666], [7.449, 10.855, 9.767], [1.655, 7.933, 8.828], [7.323, 0.436, 7.407], [0.068, 11.014, 5.534], [4.569, 3.686, 3.726], [12.866, 10.685, 9.588], [10.969, 6.776, 3.322], [1.491, 7.81, 1.963], [10.561, 8.518, 8.071]]}}, "structure_relaxed_by_dft": {"cubic_cell_side_angstrom": 13.508, "positions_angstrom": {"As": [[7.956, 11.206, 7.136], [1.906, 5.862, 13.223], [2.676, 6.217, 3.331], [6.577, 4.96, 4.403], [4.147, 6.116, 7.159], [10.818, 10.562, 2.954], [1.711, 2.778, 6.842], [11.676, 1.358, 3.837], [3.157, 12.324, 5.179], [4.762, 3.128, 8.913], [6.456, 12.852, 10.146], [6.911, 10.161, 12.896], [13.35, 5.124, 5.264], [9.313, 0.681, 6.554], [11.776, 8.72, 10.321], [4.819, 12.871, 2.248], [4.918, 4.182, 1.335], [1.704, 10.19, 9.744], [8.372, 4.057, 12.876], [0.641, 0.984, 1.383]], "Se": [[10.264, 9.79, 11.889], [4.995, 9.009, 0.296], [13.14, 4.979, 13.221], [10.711, 1.928, 0.664], [6.285, 6.839, 2.913], [3.058, 0.55, 3.471], [8.417, 3.887, 3.269], [6.88, 4.048, 7.985], [1.393, 13.043, 11.643], [2.605, 3.789, 0.795], [6.677, 0.969, 2.361], [12.319, 9.375, 1.492], [11.134, 6.765, 7.537], [5.761, 2.015, 0.492], [11.763, 9.465, 4.926], [4.06, 2.4, 6.679], [4.02, 8.252, 11.811], [8.689, 9.364, 2.798], [9.046, 2.214, 10.048], [9.706, 0.154, 11.096], [6.43, 6.333, 7.989], [4.464, 7.649, 4.169], [3.441, 5.039, 9.262], [11.909, 10.811, 13.202], [11.048, 2.791, 8.922], [9.078, 0.36, 13.307], [1.902, 12.646, 0.373], [6.416, 5.043, 11.777], [12.115, 5.135, 3.192], [1.811, 9.129, 11.938], [10.088, 12.215, 7.697], [3.788, 8.425, 7.71], [8.794, 5.332, 1.387], [12.307, 4.652, 9.658], [12.975, 13.086, 2.941], [12.228, 1.372, 6.322], [1.664, 10.595, 4.477], [0.854, 0.5, 6.724], [12.566, 1.115, 13.021], [4.191, 12.937, 9.227], [0.299, 3.862, 11.25], [5.784, 12.218, 12.393], [9.6, 0.146, 4.203], [5.021, 11.263, 4.03], [1.265, 3.35, 4.523], [9.661, 6.003, 12.17], [7.535, 11.042, 1.602], [7.85, 6.637, 10.705], [9.727, 5.922, 5.884], [1.274, 7.051, 5.111], [3.089, 0.909, 10.66], [6.877, 10.671, 9.24], [1.456, 8.433, 8.13], [7.008, 13.366, 6.628], [13.166, 11.157, 5.707], [4.717, 3.629, 3.641], [12.89, 10.741, 9.63], [10.566, 6.781, 3.863], [1.902, 7.531, 1.459], [9.959, 8.507, 8.736]]}}, "run_times": ["a learned potential's quench at 0.5 K/ps in LAMMPS, 4 melts to a run, 4 runs (400 atoms): 5,853 to 6,285 s each on 4 vCPUs (AMD EPYC).", "a learned potential's quench of 6 small cells in LAMMPS (80 atoms): 304 s on 4 vCPUs (AMD EPYC).", "r²SCAN-D3 relaxation, 6 runs (80 atoms): 228 to 1,206 s each on 16 vCPUs (AMD EPYC, Intel Xeon).", "r²SCAN-D3 single point, 6 runs (80 atoms): 14 to 18 s each on 16 vCPUs (AMD EPYC, Intel Xeon).", "HSE06 single point, 6 runs (80 atoms): 32 to 50 s each on 16 vCPUs (AMD EPYC)."]}